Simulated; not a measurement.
{"formula": "Ti3Ru4Ga", "space_group": "R-3m", "property": "Bader charges", "method": {"name": "r²SCAN, with Bader's analysis of the density", "program": "our DFT code", "known_error": "In our tests on over 100 crystals, our DFT code's and VASP's mean charges of an element differed by 0.01 e in the median, and by about 0.3 e at most, in perchlorates, where our DFT code's match a calculation with all the electrons."}, "notes": ["Sites are numbered by element in the order of the structure's list, and are given only where an element's atoms differ by 0.05 e or more.", "A Bader charge is not an oxidation state: in a salt it's usually smaller, and in an alloy it also counts how the atoms share the space.", "Our own script averages the atoms' charges, and gives any maximum of the density on a bond between two like atoms of a non-metal or metalloid to those atoms.", "Electrons between the atoms, as in an electride, count as an atom's unless the density has a maximum there."], "caution": "The crystal's structure or ground state is in some doubt; see the notes after the results.", "values": {"mean_charges_e": {"Ti": 1.45, "Ru": -1.16, "Ga": 0.27}, "charges_of_unlike_sites_e": {"Ru1": -1.11, "Ru2": -1.2}, "mean_basin_volumes_Å3": {"Ti": 9.0, "Ru": 18.5, "Ga": 12.2}}, "structure": {"cell": {"a": 4.318, "c": 21.015}, "sites": [["Ti", "3a", 0, 0, 0], ["Ti", "6c", 0, 0, 0.2461], ["Ru", "6c", 0, 0, 0.1225], ["Ru", "6c", 0, 0, 0.3743], ["Ga", "3b", 0, 0, 0.5]], "relaxed_in": "r²SCAN", "starting_structure": "a guess, made by putting other elements into another crystal's structure, and relaxing or resizing it with learned potentials"}, "ground_state": {"method": "r²SCAN", "program": "our DFT code", "energy_above_hull_meV_per_atom": 0, "magnetic_order": "none"}, "notes_on_the_results": {"notes": ["The remaining notes are on the crystal's structure and ground state.", "Learned potentials relaxed some other structures of this formula and put them higher, and DFT didn't calculate them, so one may still be lower."]}, "run_times": {"this_property": ["Our DFT code, r²SCAN single point with Bader charges (8 atoms, 864 k-points): 20 s on 4 vCPUs (AMD EPYC)."]}}